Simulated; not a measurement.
{"material": "F-43m SiGe(110) on F-43m GaAs(110)", "family": "junctions of semiconductors and insulators", "design": {"substrate": "GaAs", "film": "SiGe", "fit": 1}, "method": "One abrupt interface between two stoichiometric slabs in vacuum, at 0 K, with the film strained to the substrate. Indices are on the axes of each space group's standard setting. Each crystal was relaxed beforehand in r²SCAN+rVV10 in VASP. The learned potential PET-MAD ranked its faces and endings, and with D3 chose the arrangement, and but for magnetic metals and some other magnets set the film's thinning and inner displacements and each slab's far face, which DFT holds as they are. r²SCAN+rVV10 in our DFT code (PAW, 480 eV, dipole correction) relaxed up to 6 Å on each side of the interface, and the same atoms of each slab alone, for up to three pairs of endings. The values are those of the pair with the highest work of separation less the cost of its two cuts, which is the potential's less what the bare slabs gain in DFT. Band edges are those of the unstrained bulk crystals in HSE06, plus any spin–orbit shift from r²SCAN in VASP, lined up by the atoms' potentials in each slab's middle, and followed to the interface along any field there.", "check_against_measurements": {"summary": "The valence offsets were compared with published measurements on 103 pairs, whatever face was measured, and the conduction offsets on 40, many of them derived from measured gaps. They were 0.91 and 0.93 eV off (root mean square). Half of the valence offsets were within 0.38 eV, but 19 missed by over 1 eV, and the worst by 3.9 eV. Sorted afterwards, those with a face that is said to be made neutral by a partly filled plane, or with a warning of a field, did no better than predicting no change, and those with a gap of over 6 eV were about 1.2 eV off. The work and the dipole are unchecked. About a fifth of the library was added after this comparison: most of its magnets, ordered alloys and semimetals, every crystal of over 24 atoms, and those with Pr, Nd or a noble gas.", "properties": {"valence offset": {"bar": "missed, with a mean error in a change of 0.92 eV, against a bar of 0.35 and 1.76 for predicting no change", "least_change_taken_as_resolved": "0.95 eV"}, "conduction offset": {"bar": "missed, with a mean error in a change of 0.70 eV, against a bar of 0.35 and 1.42 for predicting no change", "least_change_taken_as_resolved": "0.95 eV"}}}, "known_limit": "Our DFT code often warns that a k-mesh, which is shifted off Γ, lacks the crystal's symmetry. For 107 bulk crystals with that warning, the HSE06 gaps were within 0.1 eV of VASP's. Its effect on the slabs is untested.", "warnings": ["Nothing tests how far the two crystals would react in time, or whether this interface could be grown. Other faces, endings or oxygen contents can give very different values."], "caution": "Some of these results are doubtful; see the notes after them.", "substrate": {"formula": "GaAs", "space_group": "F-43m", "lattice_lengths_A": [5.65, 5.65, 5.65], "face": "(110)", "cells_in_the_ending": 1, "outer_planes_before_relaxing": "GaAs, GaAs at 2.0 Å", "on_the_relaxed_bare_face": "each element's outermost atom lies at a depth of 0.0 Å for As and 0.7 Å for Ga", "hse06_gap_eV": 1.31, "r2scan_rvv10_gap_without_spin_orbit_coupling_eV": 1.02, "spin_orbit_coupling_included": true, "bare_ionisation_energy_eV": 5.17, "bare_electron_affinity_eV": 3.87}, "film": {"formula": "SiGe", "space_group": "F-43m", "lattice_lengths_A": [5.53, 5.53, 5.53], "face": "(110)", "cells_in_the_ending": 1, "outer_planes_before_relaxing": "SiGe, SiGe at 2.0 Å", "on_the_relaxed_bare_face": "each element's outermost atom lies at a depth of 0.0 Å for Ge and 0.7 Å for Si", "note": "The lattice lengths are the unstrained crystal's, and the bare levels the strained film's.", "hse06_gap_eV": 1.01, "r2scan_rvv10_gap_without_spin_orbit_coupling_eV": 0.72, "spin_orbit_coupling_included": true, "bare_ionisation_energy_eV": 5.2, "bare_electron_affinity_eV": 4.19}, "fit": "1 cell of SiGe(110) on 1 of GaAs(110), with [1-10] along [1-10], in 22.6 Å² and 50 atoms; the film is strained by +2.2% and +2.2% in the plane and −1.1% along its normal", "values": {"valence_offset_eV": 0.22, "conduction_offset_eV": -0.08, "work_of_separation_J_per_m2": 2.3, "shortest_distance_across_A": 2.39, "interface_dipole_eV": 0.24, "alignment": "between types I and II, as the two conduction edges are nearly level"}, "standard_errors": {}, "definitions": {"valence_offset_eV": "The film's valence edge less the substrate's.", "conduction_offset_eV": "The film's conduction edge less the substrate's.", "work_of_separation_J_per_m2": "The energy to part the interface into two relaxed slabs, with the film still strained.", "shortest_distance_across_A": "The shortest distance between an atom of the substrate and one of the film.", "interface_dipole_eV": "How far joining raises the film's levels against the substrate's, from where a common vacuum level puts them."}, "search": ["the learned potential PET-MAD, with D3's dispersion, relaxed 32 placings, and has a work of separation of 2.28 J/m² for this one", "GaAs ends, before relaxing and in one cell of its face, in GaAs, GaAs at 2.0 Å", "SiGe ends, before relaxing and in one cell of its face, in SiGe, SiGe at 2.0 Å", "the far face of SiGe, away from the interface, is capped with hydrogen, which the count of atoms includes"], "other_endings": [], "bonding": "shortest distance across 2.39 Å (Si–As, the film's atom first); contacts within 1.17 times their covalent radii and 0.7 Å of both atoms' shortest: Si–As 4.4 per nm² at 2.39 Å, Ge–Ga 4.4 per nm² at 2.44 Å", "structure": {"cell_A": [[3.995, 0.0, 0.0], [0.0, 5.65, 0.0], [0.0, 0.0, 60.48]], "symbols": "Ga As Ga As Ga As Ga As Ga As Ga As Ga As Ga As Ga As Ga As Ga As Ga As Ge Si Ge Si Ge Si Ge Si Ge Si Ge Si Ge Si Ge Si Ge Si Ge Si Ge Si Ge Si H H", "substrate_atoms": 24, "positions_from_the_learned_potential_A": [[1.99, 2.42, 7.58], [3.99, 1.23, 6.91], [3.99, 0.01, 9.07], [1.99, 4.25, 9.17], [2.0, 2.81, 11.16], [3.99, 1.39, 11.13], [0.0, 0.0, 13.15], [2.0, 4.24, 13.15], [2.0, 2.82, 15.14], [0.0, 1.41, 15.14], [0.0, 0.0, 17.14], [2.0, 4.24, 17.14], [2.0, 2.82, 19.14], [0.0, 1.41, 19.14], [0.0, 0.0, 21.14], [2.0, 4.24, 21.14], [2.0, 2.82, 23.13], [0.0, 1.41, 23.13], [0.0, 5.65, 25.12], [2.0, 4.24, 25.14], [2.0, 2.82, 27.12], [0.0, 1.4, 27.12], [0.0, 0.07, 29.16], [2.0, 4.27, 29.13], [2.0, 4.46, 52.28], [0.0, 0.14, 52.3], [0.0, 1.6, 50.4], [2.0, 2.98, 50.41], [1.99, 4.42, 48.47], [3.99, 0.16, 48.48], [3.99, 1.6, 46.54], [1.99, 2.99, 46.54], [1.99, 4.42, 44.61], [3.99, 0.16, 44.61], [3.99, 1.6, 42.67], [1.99, 2.99, 42.67], [1.99, 4.42, 40.74], [3.99, 0.16, 40.74], [3.99, 1.6, 38.81], [1.99, 2.99, 38.81], [1.99, 4.42, 36.87], [3.99, 0.16, 36.88], [3.99, 1.6, 34.95], [1.99, 2.99, 34.93], [2.0, 4.43, 33.0], [3.99, 0.17, 33.01], [3.99, 1.58, 31.08], [2.0, 2.95, 31.09], [2.0, 3.61, 53.57], [0.0, 0.97, 53.54]], "relaxed_positions_A": [[1.99, 2.42, 7.58], [3.99, 1.23, 6.91], [3.99, 0.01, 9.07], [1.99, 4.25, 9.17], [2.0, 2.81, 11.16], [3.99, 1.39, 11.13], [0.0, 0.0, 13.15], [2.0, 4.24, 13.15], [2.0, 2.82, 15.14], [0.0, 1.41, 15.14], [0.0, 0.0, 17.14], [2.0, 4.24, 17.14], [2.0, 2.82, 19.14], [0.0, 1.41, 19.14], [0.0, 0.0, 21.14], [2.0, 4.24, 21.14], [2.0, 2.82, 23.13], [0.0, 1.41, 23.13], [-0.0, 5.65, 25.12], [2.0, 4.24, 25.13], [2.0, 2.81, 27.13], [-0.0, 1.4, 27.11], [-0.0, 0.07, 29.16], [2.0, 4.27, 29.12], [2.0, 4.46, 52.31], [0.01, 0.15, 52.32], [0.01, 1.61, 50.43], [2.0, 2.99, 50.43], [2.0, 4.42, 48.5], [4.0, 0.17, 48.5], [3.99, 1.6, 46.57], [2.0, 2.99, 46.57], [2.0, 4.43, 44.63], [3.99, 0.17, 44.63], [3.99, 1.6, 42.7], [2.0, 2.99, 42.7], [2.0, 4.43, 40.77], [3.99, 0.17, 40.77], [3.99, 1.6, 38.83], [2.0, 2.99, 38.83], [2.0, 4.43, 36.9], [3.99, 0.17, 36.9], [3.99, 1.6, 34.97], [1.99, 2.99, 34.95], [1.99, 4.43, 33.01], [3.99, 0.17, 33.03], [3.99, 1.58, 31.08], [1.99, 2.95, 31.11], [2.01, 3.62, 53.59], [0.01, 0.98, 53.57]], "largest_force_eV_per_A": 0.019}, "notes_on_the_results": {"warnings": ["Alone, the slab of SiGe has states deep in its gap, as a face that isn't fully reconstructed does. Its bare levels, the dipole and the work may therefore be far from a real surface's, and so may the line-up where the crystals hardly bond."]}, "run_times": ["structure search with the learned potential PET-MAD and D3 (50 atoms): 78 s on 16 vCPUs (AMD EPYC).", "r²SCAN+rVV10 potentials and edges of a bulk crystal in our DFT code, 2 runs (2 atoms): 3 to 9 s each on 16 vCPUs (AMD EPYC, Intel Xeon).", "HSE06 band edges of a bulk crystal in our DFT code, 2 runs (2 atoms): 4 to 11 s each on 16 vCPUs (AMD EPYC, Intel Xeon).", "r²SCAN+rVV10 relaxation of a slab in our DFT code, 3 runs (24 to 50 atoms): 24 to 55 s each on 16 vCPUs (AMD EPYC, Intel Xeon).", "r²SCAN+rVV10 single point of a slab in our DFT code, 3 runs (24 to 50 atoms): 14 to 33 s each on 16 vCPUs (AMD EPYC)."]}